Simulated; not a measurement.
{"material": "amorphous Si₅₉Al₂₇Y₁₄ oxynitride with 18% N", "family": "silicate, aluminate and oxynitride glasses", "design": {"Al": 27, "Mg": 0, "Sr": 0, "La": 0, "Y": 14, "Sc": 0, "Ta": 0, "Ti": 0, "nitrogen": 18}, "nominal_atomic_percent": {"Si": 22.29, "Al": 10.2, "Y": 5.29, "O": 51.02, "N": 11.2}, "method": "One small cell of this glass, which a learned potential quenched from the melt. r²SCAN in the DFT code relaxed the atoms without spin, in a cell whose volume the potential had set, and HSE06 was run on the result. A gap lies between a cell's highest filled and lowest empty levels at Γ, so tail and defect states count. The formation energy is from the elements' crystals and O₂ and N₂ molecules, with no correction. The quench is many orders of magnitude faster than any real melt's, and the glass has no hydrogen or pores, so a deposited film may be denser or lighter. This composition may crystallise, unmix or lose nitrogen when it is really melted.", "check_against_measurements": "None of these values has been checked against measurements.", "atoms_in_the_cell": {"Al": 9, "N": 9, "O": 42, "Si": 18, "Y": 4}, "shows_crystalline_order": false, "formation_energy_ev_per_atom": -2.729, "r2scan_gap_ev": 3.955, "hse06_gap_ev": 4.899, "relaxation": {"converged": true, "steps": 8, "energy_change_ev": -0.084, "largest_force_left_ev_per_angstrom": 0.03}, "structure_from_the_learned_potential": {"cubic_cell_side_angstrom": 10.175, "positions_angstrom": {"Al": [[4.735, 4.012, 5.521], [7.289, 2.635, 4.393], [7.289, 3.761, 1.599], [1.933, 0.282, 8.034], [3.435, 4.414, 3.251], [4.732, 5.749, 7.764], [9.936, 7.559, 3.084], [9.237, 0.074, 4.832], [0.699, 6.559, 0.082]], "N": [[6.739, 9.547, 2.319], [4.903, 7.467, 1.142], [3.806, 4.66, 1.519], [8.72, 5.475, 6.8], [2.251, 1.881, 7.094], [4.882, 1.572, 8.031], [1.29, 4.828, 0.241], [5.881, 2.607, 5.536], [0.838, 3.851, 5.522]], "O": [[7.402, 1.24, 7.286], [5.897, 9.163, 7.937], [5.973, 7.585, 4.255], [9.138, 0.953, 9.082], [1.638, 9.068, 7.086], [2.878, 8.836, 4.474], [6.492, 3.61, 8.061], [5.224, 9.999, 0.188], [2.308, 5.623, 3.941], [1.207, 0.1, 9.726], [8.481, 3.489, 5.269], [9.724, 0.781, 6.356], [7.17, 4.007, 3.273], [0.469, 2.284, 0.769], [0.667, 7.46, 1.581], [3.439, 6.952, 7.144], [2.195, 10.088, 2.277], [8.87, 4.201, 0.867], [3.398, 9.747, 8.784], [0.257, 9.168, 3.924], [9.942, 6.093, 4.139], [9.402, 3.061, 7.715], [8.331, 8.044, 7.581], [1.504, 1.134, 4.562], [5.534, 5.611, 6.187], [7.151, 2.021, 1.424], [1.897, 7.474, 9.294], [8.266, 1.245, 3.67], [3.193, 3.17, 4.63], [9.191, 0.235, 1.386], [7.248, 8.379, 10.05], [0.658, 3.961, 2.769], [4.06, 5.487, 9.472], [8.174, 7.392, 3.027], [0.762, 6.782, 7.039], [7.887, 9.189, 4.876], [6.369, 4.984, 0.679], [3.073, 3.011, 9.481], [4.838, 5.035, 4.027], [9.47, 6.457, 9.192], [3.909, 4.056, 7.198], [6.262, 6.559, 8.483]], "Si": [[4.923, 5.796, 0.811], [3.512, 2.632, 7.959], [6.04, 8.735, 0.937], [2.928, 4.418, 0.094], [6.185, 2.294, 7.169], [8.953, 1.462, 7.579], [9.504, 4.027, 6.366], [7.134, 8.51, 3.643], [6.951, 8.049, 8.475], [1.925, 2.445, 5.49], [0.276, 3.826, 1.171], [1.844, 9.853, 3.815], [9.404, 6.787, 7.559], [7.802, 0.724, 2.11], [10.112, 0.877, 0.196], [4.938, 0.04, 8.736], [0.845, 4.897, 4.125], [2.021, 7.622, 7.645]], "Y": [[3.985, 7.053, 4.866], [2.808, 8.912, 0.665], [7.823, 4.858, 9.007], [7.319, 5.7, 4.737]]}}, "structure_relaxed_by_dft": {"cubic_cell_side_angstrom": 10.175, "positions_angstrom": {"Al": [[4.74, 4.031, 5.507], [7.287, 2.633, 4.4], [7.294, 3.755, 1.616], [1.907, 0.281, 7.978], [3.436, 4.4, 3.253], [4.74, 5.744, 7.765], [9.945, 7.548, 3.097], [9.252, 0.078, 4.863], [0.709, 6.573, 0.096]], "N": [[6.753, 9.534, 2.334], [4.913, 7.446, 1.157], [3.795, 4.636, 1.517], [8.718, 5.474, 6.817], [2.285, 1.877, 7.073], [4.912, 1.584, 8.047], [1.29, 4.83, 0.225], [5.869, 2.623, 5.519], [0.835, 3.844, 5.506]], "O": [[7.422, 1.248, 7.176], [5.882, 9.158, 7.967], [5.981, 7.592, 4.288], [9.041, 1.01, 9.118], [1.692, 9.043, 7.054], [2.861, 8.827, 4.371], [6.543, 3.599, 8.04], [5.188, 9.956, 0.212], [2.307, 5.612, 3.925], [1.135, 0.098, 9.654], [8.465, 3.496, 5.288], [9.765, 0.721, 6.422], [7.167, 4.006, 3.284], [0.466, 2.284, 0.742], [0.689, 7.455, 1.603], [3.437, 6.935, 7.146], [2.127, 10.16, 2.233], [8.872, 4.204, 0.877], [3.377, 9.814, 8.787], [0.24, 9.176, 3.922], [9.951, 6.081, 4.149], [9.426, 3.058, 7.701], [8.326, 8.035, 7.592], [1.487, 1.137, 4.558], [5.512, 5.619, 6.182], [7.161, 2.014, 1.429], [1.924, 7.475, 9.307], [8.284, 1.249, 3.678], [3.193, 3.157, 4.614], [9.188, 0.223, 1.381], [7.246, 8.379, 10.057], [0.657, 3.961, 2.752], [4.058, 5.483, 9.476], [8.18, 7.383, 3.079], [0.762, 6.782, 7.065], [7.887, 9.209, 4.908], [6.374, 4.979, 0.691], [3.079, 3.006, 9.476], [4.827, 5.045, 4.019], [9.471, 6.47, 9.216], [3.933, 4.041, 7.197], [6.269, 6.552, 8.483]], "Si": [[4.922, 5.778, 0.824], [3.529, 2.632, 7.957], [6.044, 8.718, 0.955], [2.926, 4.416, 0.083], [6.196, 2.299, 7.139], [8.945, 1.472, 7.586], [9.508, 4.027, 6.361], [7.144, 8.511, 3.674], [6.949, 8.042, 8.488], [1.928, 2.447, 5.477], [0.276, 3.826, 1.155], [1.814, 9.877, 3.774], [9.411, 6.785, 7.588], [7.812, 0.722, 2.125], [10.078, 0.883, 0.181], [4.932, 0.054, 8.755], [0.853, 4.891, 4.109], [2.033, 7.61, 7.658]], "Y": [[3.983, 7.068, 4.86], [2.81, 8.967, 0.661], [7.832, 4.84, 9.01], [7.318, 5.695, 4.768]]}}, "run_times": ["a learned potential's quench at 7 K/ps in LAMMPS, 4 melts to a run, 4 runs (400 to 402 atoms): 4,199 to 4,332 s each on 4 vCPUs (AMD EPYC).", "a learned potential's quench of 6 small cells in LAMMPS (82 atoms): 236 s on 4 vCPUs (AMD EPYC).", "r²SCAN relaxation, 6 runs (82 atoms): 40 to 73 s each on 16 vCPUs (AMD EPYC, Intel Xeon).", "r²SCAN single point, 6 runs (82 atoms): 6 to 14 s each on 16 vCPUs (AMD EPYC, Intel Xeon).", "HSE06 single point, 6 runs (82 atoms): 13 to 26 s each on 16 vCPUs (AMD EPYC, Intel Xeon)."]}